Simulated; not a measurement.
{"material": "Fm-3m Pt(100) on P6₃mc GaN(10-10)", "family": "metals on semiconductors and insulators", "design": {"substrate": "GaN", "film": "Pt", "fit": 1}, "method": "One abrupt interface between two stoichiometric slabs in vacuum, at 0 K, with the film strained to the substrate. Indices are on the axes of each space group's standard setting. Each crystal was relaxed beforehand in r²SCAN+rVV10 in VASP. The learned potential PET-MAD ranked its faces and endings, and with D3 chose the arrangement, and but for magnetic metals and some other magnets set the film's thinning and inner displacements and each slab's far face, which DFT holds as they are. r²SCAN+rVV10 in our DFT code (PAW, 480 eV, dipole correction) relaxed up to 6 Å on each side of the interface, and the same atoms of each slab alone, for up to three pairs of endings. The values are those of the pair with the highest work of separation less the cost of its two cuts, which is the potential's less what the bare slabs gain in DFT. Band edges are those of the unstrained bulk crystals in HSE06, plus any spin–orbit shift from r²SCAN in VASP, lined up by the atoms' potentials in each slab's middle, and followed to the interface along any field there.", "check_against_measurements": {"summary": "The barriers were compared with published measurements on 249 pairs, whatever face was measured and with a pair's two barriers related by its measured gap, and were 0.45 eV off for electrons and 0.53 for holes (root mean square), with the largest misses on wide gaps. Their differences between two substrates under one metal beat predicting none, though for electrons only narrowly without the gaps of over 5 eV, but those between two metals on one substrate didn't: they were 0.44 eV off against 0.38, though 70% of those measured at 0.2 eV or more had the right sign. The works were compared with those of 62 pairs, mostly from liquid drops on ceramics or glass and then raised by 28% (the median by which the solid metals' calculated surface energies exceed their liquids' measured surface tensions), and were 0.76 J/m² too high on average, most of all on nitrides, SiC and diamond, and their differences were worse than predicting none (1.04 against 0.54 J/m²). The dipole is unchecked. Where two metals' barriers were calculated to differ by 0.65 eV or more, the measured difference was typically a third of that, so a ranking of metals is the calculation's, and may not hold in real contacts. The 25 electron barriers that were calculated at 0.6 eV or less, with 1.5 eV or more for holes, were 0.5 eV too low on average. About a fifth of the library was added after this comparison: most of its magnets, ordered alloys and semimetals, every crystal of over 24 atoms, and those with Pr, Nd or a noble gas. Eleven electron barriers with those metals, seven of them Cr's, were then 0.77 eV off, or 0.43 without Cr on BN, which was 2.2 eV too low. Three more were stopped unfinished.", "properties": {"electron barrier": {"bar": "missed, with an error in a change of substrate of 0.63 eV, against a bar of 0.40 and 1.31 for predicting no change", "least_change_taken_as_resolved": "0.65 eV"}, "hole barrier": {"bar": "missed, with an error in a change of substrate of 0.80 eV, against a bar of 0.40 and 1.71 for predicting no change", "least_change_taken_as_resolved": "0.8 eV"}}, "failed": {"a barrier's change between two metals on one substrate": "an error of 0.44 eV, against a bar of 0.40 and 0.38 for predicting no change", "work of separation": "an error in a change of 1.04 J/m², against a bar of 0.45 and 0.54 for predicting no change"}}, "known_limit": "Against measurements of liquid metals on crystals with a gap, this method's works of separation did worse than predicting no change. They are those of ideal, clean faces, and can be many times the measured ones, above all on diamond, SiC and nitrides.", "warnings": ["Nothing tests how far the two crystals would react in time, or whether this interface could be grown. Other faces, endings or oxygen contents can give very different values."], "substrate": {"formula": "GaN", "space_group": "P6_3mc", "lattice_lengths_A": [3.182, 3.182, 5.183], "face": "(10-10)", "cells_in_the_ending": 1, "outer_planes_before_relaxing": "GaN, GaN at 0.9 Å, GaN at 2.8 Å", "on_the_relaxed_bare_face": "each element's outermost atom lies at a depth of 0.0 Å for N and 0.2 Å for Ga", "hse06_gap_eV": 3.2, "r2scan_rvv10_gap_without_spin_orbit_coupling_eV": 2.32, "spin_orbit_coupling_included": true, "bare_ionisation_energy_eV": 6.54, "bare_electron_affinity_eV": 3.34}, "film": {"formula": "Pt", "space_group": "Fm-3m", "lattice_lengths_A": [3.935, 3.935, 3.935], "face": "(100)", "cells_in_the_ending": 1, "outer_planes_before_relaxing": "Pt, Pt at 2.0 Å", "note": "The lattice lengths are the unstrained crystal's, and the bare levels the strained film's.", "bare_work_function_eV": 5.84}, "fit": "11 cells of Pt(100) on 5 of GaN(10-10), with [01-3] along [1-21-3], in 82.5 Å² and 206 atoms; the film is strained by −0.7% and −2.5% in the plane and +2.5% along its normal", "values": {"electron_barrier_eV": 1.82, "hole_barrier_eV": 1.38, "work_of_separation_J_per_m2": 2.95, "shortest_distance_across_A": 2.06, "interface_dipole_eV": 0.68}, "standard_errors": {}, "definitions": {"electron_barrier_eV": "The substrate's conduction edge less the Fermi level.", "hole_barrier_eV": "The Fermi level less the substrate's valence edge.", "work_of_separation_J_per_m2": "The energy to part the interface into two relaxed slabs, with the film still strained.", "shortest_distance_across_A": "The shortest distance between an atom of the substrate and one of the film.", "interface_dipole_eV": "How far joining raises the film's levels against the substrate's, from where a common vacuum level puts them."}, "search": ["the learned potential PET-MAD, with D3's dispersion, relaxed 32 placings, and has a work of separation of 2.85 J/m² for this one", "GaN ends, before relaxing and in one cell of its face, in GaN, GaN at 0.9 Å, GaN at 2.8 Å"], "other_endings": [], "bonding": "shortest distance across 2.06 Å (Pt–N, the film's atom first); contacts within 1.17 times their covalent radii and 0.7 Å of both atoms' shortest: Pt–N 6.1 per nm² at 2.06–2.15 Å, Pt–Ga 13.3 per nm² at 2.56–2.88 Å", "structure": {"cell_A": [[3.182, 5.183, 0.0], [-12.729, 5.183, 0.0], [0.0, 0.0, 43.2]], "symbols": "Ga N Ga N Ga N Ga N Ga N Ga N Ga N Ga N Ga N Ga N Ga N Ga N Ga N Ga N Ga N Ga N Ga N Ga N Ga N Ga N Ga N Ga N Ga N Ga N Ga N Ga N Ga N Ga N Ga N Ga N Ga N Ga N Ga N Ga N Ga N Ga N Ga N Ga N Ga N Ga N Ga N Ga N Ga N Ga N Ga N Ga N Ga N Ga N Ga N Ga N Ga N Ga N Ga N Ga N Ga N Ga N Ga N Ga N Ga N Ga N Ga N Ga N Ga N Ga N Ga N Ga N Ga N Ga N Ga N Ga N Pt Pt Pt Pt Pt Pt Pt Pt Pt Pt Pt Pt Pt Pt Pt Pt Pt Pt Pt Pt Pt Pt Pt Pt Pt Pt Pt Pt Pt Pt Pt Pt Pt Pt Pt Pt Pt Pt Pt Pt Pt Pt Pt Pt Pt Pt Pt Pt Pt Pt Pt Pt Pt Pt Pt Pt Pt Pt Pt Pt Pt Pt Pt Pt Pt Pt", "substrate_atoms": 140, "positions_from_the_learned_potential_A": [[-9.55, 5.01, 7.12], [-6.36, 8.41, 6.86], [-7.95, 7.79, 7.66], [-7.96, 5.84, 7.74], [-11.14, 5.16, 9.64], [-7.96, 8.41, 9.58], [-9.55, 7.79, 10.49], [-9.55, 5.83, 10.5], [-9.55, 5.18, 12.34], [-6.36, 8.41, 12.34], [-7.96, 7.77, 13.26], [-7.96, 5.82, 13.26], [-11.14, 5.18, 15.1], [-7.96, 8.41, 15.1], [-9.55, 7.77, 16.01], [-9.55, 5.82, 16.01], [-9.55, 5.18, 17.85], [-6.36, 8.41, 17.85], [-7.96, 7.77, 18.77], [-7.96, 5.82, 18.77], [-11.13, 5.18, 20.61], [-7.95, 8.42, 20.6], [-9.54, 7.77, 21.51], [-9.56, 5.82, 21.56], [-9.56, 5.2, 23.44], [-6.33, 8.42, 23.37], [-7.94, 7.84, 24.32], [-7.95, 5.88, 24.25], [-6.37, 5.01, 7.12], [-6.36, 3.22, 6.86], [-4.77, 7.79, 7.66], [-4.77, 5.84, 7.74], [-7.96, 5.16, 9.64], [-4.77, 8.41, 9.58], [-6.36, 7.79, 10.49], [-6.37, 5.83, 10.5], [-6.36, 5.18, 12.34], [-6.36, 3.23, 12.34], [-4.77, 7.77, 13.26], [-4.77, 5.82, 13.26], [-7.96, 5.18, 15.1], [-4.77, 8.41, 15.1], [-6.36, 7.77, 16.01], [-6.36, 5.82, 16.01], [-6.36, 5.18, 17.85], [-6.36, 3.23, 17.85], [-4.77, 7.77, 18.77], [-4.77, 5.82, 18.77], [-7.96, 5.19, 20.62], [-4.78, 8.42, 20.6], [-6.36, 7.78, 21.53], [-6.37, 5.83, 21.54], [-6.39, 5.17, 23.38], [-6.37, 3.23, 23.32], [-4.74, 7.74, 24.29], [-4.76, 5.74, 24.25], [-3.18, 5.01, 7.12], [-3.18, 3.22, 6.86], [-4.77, 2.61, 7.66], [-1.59, 5.84, 7.74], [-4.77, 5.16, 9.64], [-4.77, 3.22, 9.58], [-6.36, 2.61, 10.49], [-3.18, 5.83, 10.5], [-3.18, 5.18, 12.34], [-3.18, 3.23, 12.34], [-4.77, 2.59, 13.26], [-1.59, 5.82, 13.26], [-4.77, 5.18, 15.1], [-4.77, 3.23, 15.1], [-3.18, 7.77, 16.01], [-3.18, 5.82, 16.01], [-3.18, 5.18, 17.85], [-3.18, 3.23, 17.85], [-4.77, 2.59, 18.77], [-1.59, 5.82, 18.77], [-4.78, 5.19, 20.61], [-4.77, 3.24, 20.6], [-3.18, 7.77, 21.5], [-3.19, 5.83, 21.49], [-3.15, 5.18, 23.33], [-3.14, 3.25, 23.31], [-4.74, 2.72, 24.3], [-1.61, 5.94, 24.19], [-9.55, 10.2, 7.12], [-9.55, 8.41, 6.86], [1.59, 2.61, 7.66], [-11.14, 5.84, 7.74], [1.59, 5.16, 9.64], [1.59, 3.22, 9.58], [0.0, 2.61, 10.49], [-0.0, 0.65, 10.5], [-9.55, 10.37, 12.34], [-9.55, 8.41, 12.34], [-11.14, 7.77, 13.26], [-11.14, 5.82, 13.26], [1.59, 5.18, 15.1], [1.59, 3.23, 15.1], [0.0, 2.59, 16.01], [0.0, 0.64, 16.01], [-9.55, 10.37, 17.85], [-9.55, 8.41, 17.85], [-11.14, 7.77, 18.77], [-11.14, 5.82, 18.77], [1.59, 5.19, 20.61], [1.6, 3.24, 20.6], [0.01, 2.6, 21.5], [-0.0, 0.66, 21.49], [-12.71, 5.22, 23.33], [-9.5, 8.47, 23.31], [1.63, 2.74, 24.25], [-11.18, 5.95, 24.22], [-0.0, 5.01, 7.12], [0.0, 3.22, 6.86], [-1.59, 2.61, 7.66], [-1.59, 0.66, 7.74], [-1.59, 5.16, 9.64], [-1.59, 3.22, 9.58], [-3.18, 2.61, 10.49], [-0.0, 5.83, 10.5], [-0.0, 5.18, 12.34], [-0.0, 3.23, 12.34], [-1.59, 2.59, 13.26], [1.59, 5.82, 13.26], [-1.59, 5.18, 15.1], [-1.59, 3.23, 15.1], [-3.18, 2.59, 16.01], [0.0, 5.82, 16.01], [-0.0, 5.18, 17.85], [-0.0, 3.23, 17.85], [-1.59, 2.59, 18.77], [1.59, 5.82, 18.77], [-1.59, 5.18, 20.6], [-1.59, 3.24, 20.59], [-3.18, 2.59, 21.5], [-0.01, 5.83, 21.52], [-0.03, 5.21, 23.38], [0.01, 3.27, 23.32], [-1.56, 2.6, 24.27], [1.6, 5.82, 24.2], [-9.03, 9.8, 36.34], [-9.46, 7.92, 34.38], [-9.02, 9.81, 32.38], [-9.48, 7.93, 30.37], [-9.07, 9.8, 28.36], [-9.52, 7.88, 26.4], [-0.93, 1.79, 36.34], [1.82, 5.09, 34.38], [-0.92, 1.8, 32.38], [1.81, 5.11, 30.35], [-0.9, 1.75, 28.31], [1.73, 5.06, 26.13], [1.39, 3.21, 36.34], [-11.77, 6.51, 34.38], [1.39, 3.21, 32.38], [-11.79, 6.51, 30.36], [1.36, 3.22, 28.32], [-11.78, 6.35, 26.22], [-4.69, 2.74, 36.34], [-1.94, 6.03, 34.38], [-4.68, 2.74, 32.38], [-1.93, 6.03, 30.36], [-4.71, 2.77, 28.33], [-1.97, 5.87, 26.23], [-2.37, 4.15, 36.34], [-2.8, 2.27, 34.38], [-2.37, 4.15, 32.38], [-2.81, 2.27, 30.36], [-2.39, 4.15, 28.34], [-2.91, 2.28, 26.43], [-0.06, 5.56, 36.34], [-0.49, 3.68, 34.38], [-0.06, 5.56, 32.38], [-0.48, 3.68, 30.36], [-0.08, 5.56, 28.35], [-0.52, 3.6, 26.37], [-8.45, 3.68, 36.34], [-5.7, 6.98, 34.38], [-8.45, 3.68, 32.38], [-5.69, 6.98, 30.39], [-8.45, 3.7, 28.39], [-5.78, 6.98, 26.5], [-6.13, 5.09, 36.34], [-6.57, 3.21, 34.38], [-6.13, 5.09, 32.38], [-6.55, 3.21, 30.37], [-6.14, 5.08, 28.4], [-6.59, 3.16, 26.39], [-3.82, 6.51, 36.34], [-4.25, 4.62, 34.38], [-3.82, 6.51, 32.38], [-4.24, 4.63, 30.37], [-3.79, 6.47, 28.35], [-4.39, 4.67, 26.06], [-9.9, 6.04, 36.34], [-7.14, 9.33, 34.38], [-9.89, 6.04, 32.38], [-7.16, 9.34, 30.38], [-9.93, 6.02, 28.37], [-7.19, 9.24, 26.39], [-7.58, 7.45, 36.34], [-8.01, 5.56, 34.38], [-7.58, 7.45, 32.38], [-8.02, 5.57, 30.38], [-7.62, 7.43, 28.41], [-8.06, 5.46, 26.27]], "relaxed_positions_A": [[-9.55, 5.01, 7.12], [-6.36, 8.41, 6.86], [-7.95, 7.79, 7.66], [-7.96, 5.84, 7.74], [-11.14, 5.16, 9.64], [-7.96, 8.41, 9.58], [-9.55, 7.79, 10.49], [-9.55, 5.83, 10.5], [-9.55, 5.18, 12.34], [-6.36, 8.41, 12.34], [-7.96, 7.77, 13.26], [-7.96, 5.82, 13.26], [-11.14, 5.18, 15.1], [-7.96, 8.41, 15.1], [-9.55, 7.77, 16.01], [-9.55, 5.82, 16.01], [-9.55, 5.18, 17.85], [-6.36, 8.41, 17.85], [-7.96, 7.77, 18.77], [-7.96, 5.82, 18.77], [-11.13, 5.18, 20.61], [-7.94, 8.41, 20.6], [-9.53, 7.76, 21.51], [-9.55, 5.82, 21.56], [-9.56, 5.2, 23.44], [-6.32, 8.42, 23.38], [-7.93, 7.84, 24.34], [-7.95, 5.89, 24.24], [-6.37, 5.01, 7.12], [-6.36, 3.22, 6.86], [-4.77, 7.79, 7.66], [-4.77, 5.84, 7.74], [-7.96, 5.16, 9.64], [-4.77, 8.41, 9.58], [-6.36, 7.79, 10.49], [-6.37, 5.83, 10.5], [-6.36, 5.18, 12.34], [-6.36, 3.23, 12.34], [-4.77, 7.77, 13.26], [-4.77, 5.82, 13.26], [-7.96, 5.18, 15.1], [-4.77, 8.41, 15.1], [-6.36, 7.77, 16.01], [-6.36, 5.82, 16.01], [-6.36, 5.18, 17.85], [-6.36, 3.23, 17.85], [-4.77, 7.77, 18.77], [-4.77, 5.82, 18.77], [-7.96, 5.19, 20.62], [-4.77, 8.42, 20.6], [-6.36, 7.78, 21.53], [-6.37, 5.83, 21.54], [-6.38, 5.16, 23.38], [-6.37, 3.23, 23.33], [-4.74, 7.72, 24.31], [-4.75, 5.72, 24.25], [-3.18, 5.01, 7.12], [-3.18, 3.22, 6.86], [-4.77, 2.61, 7.66], [-1.59, 5.84, 7.74], [-4.77, 5.16, 9.64], [-4.77, 3.22, 9.58], [-6.36, 2.61, 10.49], [-3.18, 5.83, 10.5], [-3.18, 5.18, 12.34], [-3.18, 3.23, 12.34], [-4.77, 2.59, 13.26], [-1.59, 5.82, 13.26], [-4.77, 5.18, 15.1], [-4.77, 3.23, 15.1], [-3.18, 7.77, 16.01], [-3.18, 5.82, 16.01], [-3.18, 5.18, 17.85], [-3.18, 3.23, 17.85], [-4.77, 2.59, 18.77], [-1.59, 5.82, 18.77], [-4.78, 5.18, 20.6], [-4.77, 3.23, 20.6], [-3.18, 7.77, 21.5], [-3.18, 5.83, 21.49], [-3.15, 5.18, 23.33], [-3.13, 3.25, 23.31], [-4.74, 2.71, 24.3], [-1.61, 5.94, 24.18], [-9.55, 10.2, 7.12], [-9.55, 8.41, 6.86], [1.59, 2.61, 7.66], [-11.14, 5.84, 7.74], [1.59, 5.16, 9.64], [1.59, 3.22, 9.58], [0.0, 2.61, 10.49], [-0.0, 0.65, 10.5], [-9.55, 10.37, 12.34], [-9.55, 8.41, 12.34], [-11.14, 7.77, 13.26], [-11.14, 5.82, 13.26], [1.59, 5.18, 15.1], [1.59, 3.23, 15.1], [0.0, 2.59, 16.01], [0.0, 0.64, 16.01], [-9.55, 10.37, 17.85], [-9.55, 8.41, 17.85], [-11.14, 7.77, 18.77], [-11.14, 5.82, 18.77], [1.59, 5.18, 20.6], [1.61, 3.24, 20.6], [0.01, 2.6, 21.5], [0.0, 0.66, 21.49], [-12.71, 5.22, 23.32], [-9.49, 8.47, 23.31], [1.64, 2.75, 24.27], [-11.18, 5.97, 24.2], [-0.0, 5.01, 7.12], [0.0, 3.22, 6.86], [-1.59, 2.61, 7.66], [-1.59, 0.66, 7.74], [-1.59, 5.16, 9.64], [-1.59, 3.22, 9.58], [-3.18, 2.61, 10.49], [-0.0, 5.83, 10.5], [0.0, 5.18, 12.34], [0.0, 3.23, 12.34], [-1.59, 2.59, 13.26], [1.59, 5.82, 13.26], [-1.59, 5.18, 15.1], [-1.59, 3.23, 15.1], [-3.18, 2.59, 16.01], [0.0, 5.82, 16.01], [0.0, 5.18, 17.85], [0.0, 3.23, 17.85], [-1.59, 2.59, 18.77], [1.59, 5.82, 18.77], [-1.59, 5.18, 20.6], [-1.58, 3.24, 20.59], [-3.17, 2.59, 21.5], [-0.0, 5.83, 21.52], [-0.02, 5.21, 23.38], [0.01, 3.28, 23.33], [-1.56, 2.6, 24.28], [1.6, 5.82, 24.2], [-9.06, 9.79, 36.34], [-9.49, 7.91, 34.38], [-9.06, 9.79, 32.37], [-9.52, 7.92, 30.37], [-9.09, 9.81, 28.36], [-9.52, 7.87, 26.45], [-0.96, 1.78, 36.34], [1.79, 5.08, 34.38], [-0.96, 1.78, 32.37], [1.79, 5.09, 30.37], [-0.92, 1.72, 28.32], [1.72, 5.03, 26.12], [1.36, 3.2, 36.34], [-11.81, 6.49, 34.38], [1.36, 3.2, 32.37], [-11.82, 6.5, 30.37], [1.35, 3.2, 28.32], [-11.76, 6.32, 26.21], [-4.72, 2.73, 36.34], [-1.97, 6.02, 34.38], [-4.72, 2.73, 32.37], [-1.96, 6.03, 30.37], [-4.74, 2.76, 28.33], [-1.94, 5.88, 26.22], [-2.41, 4.14, 36.34], [-2.84, 2.25, 34.38], [-2.4, 4.14, 32.37], [-2.83, 2.26, 30.35], [-2.42, 4.16, 28.35], [-2.9, 2.26, 26.47], [-0.09, 5.55, 36.34], [-0.52, 3.67, 34.38], [-0.09, 5.55, 32.37], [-0.52, 3.66, 30.36], [-0.09, 5.54, 28.38], [-0.54, 3.59, 26.42], [-8.48, 3.67, 36.34], [-5.73, 6.97, 34.38], [-8.48, 3.67, 32.37], [-5.71, 6.97, 30.38], [-8.47, 3.7, 28.42], [-5.78, 6.97, 26.54], [-6.17, 5.08, 36.34], [-6.6, 3.2, 34.38], [-6.16, 5.08, 32.37], [-6.58, 3.19, 30.37], [-6.16, 5.08, 28.41], [-6.62, 3.17, 26.43], [-3.85, 6.49, 36.34], [-4.28, 4.61, 34.38], [-3.85, 6.5, 32.37], [-4.27, 4.61, 30.38], [-3.81, 6.45, 28.35], [-4.39, 4.64, 26.07], [-9.93, 6.02, 36.34], [-7.18, 9.32, 34.38], [-9.92, 6.02, 32.37], [-7.19, 9.33, 30.39], [-9.95, 5.99, 28.39], [-7.19, 9.22, 26.42], [-7.61, 7.44, 36.34], [-8.04, 5.55, 34.38], [-7.61, 7.44, 32.37], [-8.05, 5.55, 30.4], [-7.64, 7.41, 28.44], [-8.06, 5.48, 26.26]], "largest_force_eV_per_A": 0.014}, "run_times": ["structure search with the learned potential PET-MAD and D3 (206 atoms): 518 s on 16 vCPUs (AMD EPYC).", "r²SCAN+rVV10 potentials and edges of a bulk crystal in our DFT code (4 atoms): 6 s on 16 vCPUs (Intel Xeon).", "HSE06 band edges of a bulk crystal in our DFT code (4 atoms): 9 s on 16 vCPUs (Intel Xeon).", "r²SCAN+rVV10 relaxation of a slab in our DFT code, 3 runs (66 to 206 atoms): 98 to 823 s each on 16 vCPUs (AMD EPYC).", "r²SCAN+rVV10 single point of a slab in our DFT code (206 atoms): 468 s on 60 vCPUs (AMD EPYC).", "r²SCAN+rVV10 single point of a slab in our DFT code, 2 runs (66 to 140 atoms): 176 to 197 s each on 16 vCPUs (AMD EPYC)."]}